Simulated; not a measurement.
{"material": "amorphous Al₅₂Si₄₈ oxide", "family": "silicate, aluminate and oxynitride glasses", "design": {"Al": 52, "Mg": 0, "Sr": 0, "La": 0, "Y": 0, "Sc": 0, "Ta": 0, "Ti": 0, "nitrogen": 0}, "nominal_atomic_percent": {"Al": 18.98, "Si": 17.52, "O": 63.5}, "method": "One small cell of this glass, which a learned potential quenched from the melt. r²SCAN in the DFT code relaxed the atoms without spin, in a cell whose volume the potential had set, and HSE06 was run on the result. A gap lies between a cell's highest filled and lowest empty levels at Γ, so tail and defect states count. The formation energy is from the elements' crystals and O₂ and N₂ molecules, with no correction. The quench is many orders of magnitude faster than any real melt's, and the glass has no hydrogen or pores, so a deposited film may be denser or lighter. This composition may crystallise or unmix when it is really melted.", "check_against_measurements": "None of these values has been checked against measurements.", "atoms_in_the_cell": {"Al": 14, "O": 49, "Si": 14}, "shows_crystalline_order": false, "formation_energy_ev_per_atom": -2.997, "r2scan_gap_ev": 4.536, "hse06_gap_ev": 5.652, "relaxation": {"converged": true, "steps": 6, "energy_change_ev": -0.107, "largest_force_left_ev_per_angstrom": 0.037}, "structure_from_the_learned_potential": {"cubic_cell_side_angstrom": 10.114, "positions_angstrom": {"Al": [[0.419, 1.925, 5.088], [4.657, 5.429, 0.629], [8.419, 7.086, 5.622], [5.411, 2.276, 0.153], [3.628, 2.084, 5.136], [1.514, 6.92, 5.396], [3.25, 9.091, 3.81], [6.58, 8.991, 7.541], [7.006, 7.539, 0.643], [9.606, 7.923, 7.779], [6.474, 1.696, 7.341], [3.912, 9.256, 6.265], [4.442, 6.917, 2.771], [3.789, 3.81, 2.44]], "O": [[5.235, 4.723, 6.397], [9.752, 4.385, 10.038], [6.555, 1.436, 1.073], [0.852, 0.877, 3.763], [8.342, 5.386, 5.765], [0.011, 6.672, 8.799], [9.385, 3.158, 4.734], [5.524, 0.335, 8.381], [3.858, 8.73, 9.635], [8.312, 6.448, 0.606], [6.298, 7.918, 9.154], [4.962, 8.55, 3.53], [4.72, 7.98, 7.289], [9.307, 1.967, 8.886], [7.293, 9.035, 1.353], [5.813, 9.526, 5.829], [7.497, 2.895, 6.592], [8.985, 0.806, 1.989], [4.286, 3.464, 4.133], [0.613, 3.781, 7.642], [5.681, 2.962, 8.615], [3.761, 1.273, 10.061], [6.827, 0.291, 3.495], [2.803, 7.955, 2.51], [5.01, 5.982, 4.121], [0.021, 7.541, 6.102], [4.854, 2.189, 6.439], [7.699, 0.407, 7.542], [0.832, 6.483, 1.148], [5.601, 6.73, 1.388], [0.306, 8.713, 2.501], [7.913, 7.877, 7.139], [3.512, 5.478, 2.004], [7.476, 7.95, 4.433], [6.81, 3.961, 4.334], [2.032, 2.778, 5.62], [1.569, 2.64, 9.793], [1.445, 0.477, 1.214], [3.577, 0.411, 4.749], [2.773, 8.216, 5.296], [2.773, 2.502, 2.085], [1.053, 6.528, 3.78], [4.344, 6.032, 9.172], [3.128, 0.112, 7.53], [3.202, 3.742, 7.771], [10.099, 1.044, 6.485], [2.064, 5.461, 6.13], [9.879, 9.476, 8.468], [4.959, 3.726, 1.024]], "Si": [[0.206, 3.211, 9.109], [0.317, 0.218, 2.399], [6.35, 9.082, 4.314], [1.205, 7.356, 2.435], [4.71, 7.552, 8.843], [1.926, 4.029, 6.771], [8.089, 3.833, 5.408], [5.412, 4.604, 4.763], [3.976, 0.065, 8.881], [2.303, 1.747, 0.769], [9.314, 0.709, 7.821], [4.737, 3.567, 7.389], [9.763, 6.024, 0.094], [7.402, 0.387, 1.943]]}}, "structure_relaxed_by_dft": {"cubic_cell_side_angstrom": 10.114, "positions_angstrom": {"Al": [[0.401, 1.887, 5.076], [4.635, 5.452, 0.646], [8.412, 7.076, 5.61], [5.404, 2.287, 0.134], [3.632, 2.085, 5.128], [1.5, 6.9, 5.383], [3.237, 9.087, 3.818], [6.601, 8.963, 7.551], [7.027, 7.554, 0.683], [9.62, 7.899, 7.767], [6.505, 1.69, 7.324], [3.917, 9.247, 6.278], [4.462, 6.929, 2.788], [3.764, 3.814, 2.437]], "O": [[5.234, 4.731, 6.389], [9.725, 4.38, 10.035], [6.526, 1.467, 1.096], [0.855, 0.828, 3.748], [8.352, 5.37, 5.724], [0.041, 6.628, 8.762], [9.38, 3.124, 4.716], [5.536, 0.381, 8.435], [3.867, 8.751, 9.64], [8.348, 6.489, 0.611], [6.314, 7.93, 9.185], [4.964, 8.56, 3.545], [4.763, 8.009, 7.321], [9.348, 1.937, 8.888], [7.247, 9.056, 1.405], [5.808, 9.545, 5.845], [7.52, 2.906, 6.61], [8.963, 0.818, 2.005], [4.265, 3.481, 4.125], [0.61, 3.775, 7.635], [5.689, 2.994, 8.606], [3.735, 1.285, 10.053], [6.816, 0.338, 3.528], [2.801, 7.974, 2.507], [5.046, 5.986, 4.122], [0.017, 7.535, 6.084], [4.87, 2.191, 6.426], [7.71, 0.39, 7.533], [0.86, 6.462, 1.119], [5.6, 6.735, 1.394], [0.283, 8.695, 2.458], [7.914, 7.846, 7.146], [3.513, 5.495, 2.034], [7.478, 7.98, 4.435], [6.8, 3.907, 4.335], [2.028, 2.759, 5.618], [1.572, 2.704, 9.822], [1.394, 0.491, 1.174], [3.575, 0.414, 4.736], [2.781, 8.205, 5.306], [2.762, 2.483, 2.101], [1.058, 6.525, 3.757], [4.32, 6.061, 9.192], [3.129, 0.109, 7.535], [3.211, 3.732, 7.763], [10.099, 1.001, 6.474], [2.071, 5.44, 6.111], [9.871, 9.442, 8.487], [4.898, 3.734, 0.993]], "Si": [[0.199, 3.215, 9.103], [0.291, 0.199, 2.376], [6.356, 9.11, 4.327], [1.201, 7.35, 2.412], [4.735, 7.571, 8.874], [1.93, 4.018, 6.767], [8.095, 3.815, 5.389], [5.424, 4.603, 4.762], [3.985, 0.076, 8.879], [2.277, 1.757, 0.768], [9.333, 0.679, 7.823], [4.748, 3.563, 7.375], [9.779, 6.02, 0.073], [7.382, 0.412, 1.972]]}}, "run_times": ["a learned potential's quench at 7 K/ps in LAMMPS, 4 melts to a run, 4 runs (400 atoms): 4,923 to 5,080 s each on 4 vCPUs (AMD EPYC).", "a learned potential's quench of 6 small cells in LAMMPS (82 atoms): 286 s on 4 vCPUs (AMD EPYC).", "r²SCAN relaxation, 6 runs (77 to 82 atoms): 20 to 50 s each on 16 vCPUs (AMD EPYC, Intel Xeon).", "r²SCAN single point, 6 runs (77 to 82 atoms): 5 to 10 s each on 16 vCPUs (AMD EPYC).", "HSE06 single point, 6 runs (77 to 82 atoms): 12 to 30 s each on 16 vCPUs (AMD EPYC, Intel Xeon)."]}